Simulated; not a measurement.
{"formula": "Y6CoCl10", "space_group": "P-1", "property": "magnetic ground state among collinear orders", "method": {"name": "r²SCAN+rVV10", "program": "dft", "known_error": "On insulators without a U in our tests, it told rightly whether a magnet has a net moment or is an antiferromagnet in 124 of 135, missed measured ordered moments by 0.4 μB on average, and gave an order to 9 of 22 that really have none. Its competing phases and elements may have used any of our builds. Put on one zero, their energies agreed within 0.13 meV per atom in nine of ten, but about one magnetic run in fifty ended in another state."}, "notes": ["The moments are spins alone, and a site's is that within a sphere whose radius is about 0.4 of its atom's shortest bond.", "A label such as Y1 counts that element's sites, in the structure's order.", "Without a U, the gap in r²SCAN+rVV10 of a compound with moments on an open d shell can be several times too narrow."], "caution": "Some of these results are doubtful; see the notes after them.", "values": {"magnetic_order": "antiferromagnetic", "kind_of_order_is_decided_in_this_method": true, "net_moment_μB_per_formula_unit": 0.0, "site_moments_μB": {"Y1": [0.08, -0.08], "Y2": [0.06, -0.06], "Y3": [0.05, -0.05], "Co": [0.34, -0.34]}, "list_of_orders": [{"order": "the ground state's order (spins opposed in all of the Co–Co pairs at 6.98 Å, all at 8.56 Å and all at 8.70 Å)", "energy_meV_per_magnetic_atom": -1.4}, {"order": "spins opposed in none of the Co–Co pairs at 6.98 Å, all at 8.56 Å and all at 8.70 Å", "energy_meV_per_magnetic_atom": -1.2}, {"order": "spins opposed in none of the Co–Co pairs at 6.98 Å, all at 8.56 Å and none at 8.70 Å", "energy_meV_per_magnetic_atom": -0.9}, {"order": "spins opposed in all of the Co–Co pairs at 6.98 Å, all at 8.56 Å and none at 8.70 Å", "energy_meV_per_magnetic_atom": -0.7}, {"order": "parallel spins", "energy_meV_per_magnetic_atom": 0}]}, "structure": {"cell": {"a": 6.975, "b": 8.557, "c": 8.702, "alpha": 109.69, "beta": 97.19, "gamma": 106.88}, "sites": [["Y", "2i", 0.0251, 0.6991, 0.9034], ["Y", "2i", 0.1332, 0.0503, 0.7481], ["Y", "2i", 0.3766, 0.1495, 0.1934], ["Co", "1a", 0, 0, 0], ["Cl", "2i", 0.0912, 0.3735, 0.8285], ["Cl", "2i", 0.1986, 0.7336, 0.6417], ["Cl", "2i", 0.2575, 0.0854, 0.4615], ["Cl", "2i", 0.3663, 0.4727, 0.2814], ["Cl", "2i", 0.4463, 0.8212, 0.0809]], "relaxed_in": "r²SCAN+rVV10", "starting_structure": "a guess, made by putting other elements into another crystal's structure, and relaxing or resizing it with learned potentials"}, "ground_state": {"method": "r²SCAN+rVV10", "program": "dft", "energy_above_hull_meV_per_atom": 0}, "notes_on_the_results": {"notes": ["By their coarse meshes of k-points, the list's energies can be several meV off.", "Spins are opposed in all of the Co–Co pairs at 6.98 Å and in all at 8.56 Å. The spins form alternating (1 −1 1) layers, 5.0 Å apart. With its spins parallel, the net moment is 1.00 μB per formula unit, which counts the spin outside the spheres too.", "This is the lowest state found from 13 collinear starts. The list's distances and energies, per Co, are from rougher runs with fewer k-points, on the structure relaxed from parallel spins. With the full k-points, and relaxed only where that promised a gain, this state lies 1.3 meV per Co below parallel spins. Relaxing this order promised next to no gain, so its structure is the one to which the parallel start relaxed. The list leaves out further states, from −0.2 up."]}}